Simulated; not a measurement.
{"material": "Pmn2₁ Cu₂CdSiS₄(010) on Pmn2₁ Cu₂MgSiS₄(010)", "family": "junctions of semiconductors and insulators", "design": {"substrate": "Cu2MgSiS4", "film": "Cu2CdSiS4", "fit": 1}, "method": "One abrupt interface between two stoichiometric slabs in vacuum, at 0 K, with the film strained to the substrate. Indices are on the axes of each space group's standard setting. Each crystal was relaxed beforehand in r²SCAN+rVV10 in VASP. The learned potential PET-MAD ranked its faces and endings, and with D3 chose the arrangement, and but for magnetic metals and some other magnets set the film's thinning and inner displacements and each slab's far face, which DFT holds as they are. r²SCAN+rVV10 in our DFT code (PAW, 480 eV, dipole correction) relaxed up to 6 Å on each side of the interface, and the same atoms of each slab alone, for up to three pairs of endings. The values are those of the pair with the highest work of separation less the cost of its two cuts, which is the potential's less what the bare slabs gain in DFT. Band edges are those of the unstrained bulk crystals in HSE06, plus any spin–orbit shift from r²SCAN in VASP, lined up by the atoms' potentials in each slab's middle, and followed to the interface along any field there.", "check_against_measurements": {"summary": "The valence offsets were compared with published measurements on 103 pairs, whatever face was measured, and the conduction offsets on 40, many of them derived from measured gaps. They were 0.91 and 0.93 eV off (root mean square). Half of the valence offsets were within 0.38 eV, but 19 missed by over 1 eV, and the worst by 3.9 eV. Sorted afterwards, those with a face that is said to be made neutral by a partly filled plane, or with a warning of a field, did no better than predicting no change, and those with a gap of over 6 eV were about 1.2 eV off. The work and the dipole are unchecked. About a fifth of the library was added after this comparison: most of its magnets, ordered alloys and semimetals, every crystal of over 24 atoms, and those with Pr, Nd or a noble gas.", "properties": {"valence offset": {"bar": "missed, with a mean error in a change of 0.92 eV, against a bar of 0.35 and 1.76 for predicting no change", "least_change_taken_as_resolved": "0.95 eV"}, "conduction offset": {"bar": "missed, with a mean error in a change of 0.70 eV, against a bar of 0.35 and 1.42 for predicting no change", "least_change_taken_as_resolved": "0.95 eV"}}}, "warnings": ["Nothing tests how far the two crystals would react in time, or whether this interface could be grown. Other faces, endings or oxygen contents can give very different values."], "substrate": {"formula": "Cu2MgSiS4", "space_group": "Pmn2_1", "lattice_lengths_A": [7.507, 6.385, 6.154], "face": "(010)", "cells_in_the_ending": 1, "outer_planes_before_relaxing": "Cu₂S₂, MgSiS at 1.0 Å, S at 1.3 Å", "on_the_relaxed_bare_face": "each element's outermost atom lies at a depth of 0.0 Å for S, 0.7 Å for Cu, 1.0 Å for Si and 1.2 Å for Mg", "hse06_gap_eV": 3.11, "r2scan_rvv10_gap_without_spin_orbit_coupling_eV": 2.24, "spin_orbit_coupling_included": true, "bare_ionisation_energy_eV": 6.01, "bare_electron_affinity_eV": 2.91}, "film": {"formula": "Cu2CdSiS4", "space_group": "Pmn2_1", "lattice_lengths_A": [7.579, 6.415, 6.223], "face": "(010)", "cells_in_the_ending": 1, "outer_planes_before_relaxing": "Cu₂S₂, SiS at 0.9 Å, CdS at 1.2 Å", "on_the_relaxed_bare_face": "each element's outermost atom lies at a depth of 0.0 Å for S, 0.8 Å for Cu, 1.1 Å for Si and 1.3 Å for Cd", "note": "The lattice lengths are the unstrained crystal's, and the bare levels the strained film's.", "hse06_gap_eV": 2.36, "r2scan_rvv10_gap_without_spin_orbit_coupling_eV": 1.44, "spin_orbit_coupling_included": true, "bare_ionisation_energy_eV": 5.96, "bare_electron_affinity_eV": 3.6}, "fit": "1 cell of Cu₂CdSiS₄(010) on 1 of Cu₂MgSiS₄(010), with [001] along [001], in 46.2 Å² and 112 atoms; the film is strained by −1.0% and −1.1% in the plane and +1.2% along its normal", "values": {"valence_offset_eV": 0.04, "conduction_offset_eV": -0.71, "work_of_separation_J_per_m2": 0.8, "shortest_distance_across_A": 2.3, "interface_dipole_eV": -0.02, "alignment": "between types I and II, as the two valence edges are nearly level"}, "standard_errors": {}, "definitions": {"valence_offset_eV": "The film's valence edge less the substrate's.", "conduction_offset_eV": "The film's conduction edge less the substrate's.", "work_of_separation_J_per_m2": "The energy to part the interface into two relaxed slabs, with the film still strained.", "shortest_distance_across_A": "The shortest distance between an atom of the substrate and one of the film.", "interface_dipole_eV": "How far joining raises the film's levels against the substrate's, from where a common vacuum level puts them."}, "search": ["the learned potential PET-MAD, with D3's dispersion, relaxed 32 placings, and has a work of separation of 0.81 J/m² for this one", "Cu₂MgSiS₄ ends, before relaxing and in one cell of its face, in Cu₂S₂, MgSiS at 1.0 Å, S at 1.3 Å", "Cu₂CdSiS₄ ends, before relaxing and in one cell of its face, in Cu₂S₂, SiS at 0.9 Å, CdS at 1.2 Å"], "other_endings": [], "bonding": "shortest distance across 2.30 Å (S–Cu, the film's atom first); contacts within 1.17 times their covalent radii and 0.7 Å of both atoms' shortest: S–Cu 4.3 per nm² at 2.30–2.31 Å, Cu–S 4.3 per nm² at 2.31 Å", "structure": {"cell_A": [[6.154, 0.0, 0.0], [0.0, 7.507, 0.0], [0.0, 0.0, 57.6]], "symbols": "S S Cu Cu S Si Mg S S Mg Si S Cu Cu S S S S Cu Cu S Si Mg S S Mg Si S Cu Cu S S S S Cu Cu S Si Mg S S Mg Si S Cu Cu S S S S Cu Cu S Si Cd S S Cd Si S Cu Cu S S S S Cu Cu S Si Cd S S Cd Si S Cu Cu S S S S Cu Cu S Si Cd S S Cd Si S Cu Cu S S S S Cu Cu S Si Cd S S Cd Si S Cu Cu S S", "substrate_atoms": 48, "positions_from_the_learned_potential_A": [[0.74, 1.72, 7.22], [0.74, 5.78, 7.23], [2.82, 1.86, 7.94], [2.82, 5.64, 7.95], [4.04, 7.5, 8.13], [0.05, 7.51, 8.26], [0.13, 3.75, 8.46], [3.8, 3.75, 8.61], [0.68, 0.0, 10.34], [3.14, 0.0, 10.43], [3.12, 3.75, 10.65], [0.99, 3.75, 10.75], [0.01, 1.83, 11.51], [0.01, 5.68, 11.51], [3.89, 2.02, 11.64], [3.89, 5.49, 11.64], [0.8, 1.72, 13.68], [0.8, 5.79, 13.68], [3.07, 1.9, 13.79], [3.07, 5.61, 13.79], [4.06, 0.0, 14.6], [0.05, 0.0, 14.71], [0.06, 3.75, 14.85], [3.76, 3.75, 14.95], [0.69, 0.0, 16.75], [3.14, 0.0, 16.84], [3.12, 3.75, 16.99], [0.99, 3.75, 17.09], [6.15, 1.86, 17.91], [6.15, 5.65, 17.91], [3.88, 2.03, 18.01], [3.88, 5.47, 18.01], [0.81, 1.72, 20.06], [0.81, 5.79, 20.06], [3.08, 1.9, 20.17], [3.08, 5.61, 20.18], [4.07, 0.0, 20.98], [0.05, 0.0, 21.08], [0.07, 3.75, 21.22], [3.77, 3.75, 21.31], [0.7, 0.01, 23.12], [3.16, 0.0, 23.22], [3.13, 3.76, 23.35], [0.99, 3.76, 23.47], [0.01, 1.85, 24.26], [0.01, 5.67, 24.26], [3.89, 2.05, 24.38], [3.89, 5.47, 24.37], [3.88, 2.07, 50.38], [3.88, 5.46, 50.37], [5.93, 1.9, 49.58], [5.94, 5.61, 49.59], [1.01, 3.76, 49.59], [3.15, 3.76, 49.33], [3.24, 0.02, 49.06], [0.67, 0.01, 48.86], [3.67, 3.77, 47.22], [0.06, 3.76, 47.17], [0.05, 0.01, 46.82], [4.08, 0.01, 46.67], [3.1, 1.95, 45.98], [3.1, 5.58, 45.98], [0.84, 1.73, 45.83], [0.84, 5.8, 45.82], [3.9, 2.07, 43.82], [3.9, 5.45, 43.82], [0.01, 1.85, 43.7], [0.0, 5.67, 43.7], [1.0, 3.76, 42.95], [3.12, 3.76, 42.77], [3.12, 0.01, 42.56], [0.59, 0.01, 42.47], [3.67, 3.76, 40.7], [0.04, 3.76, 40.62], [0.04, 0.01, 40.4], [4.07, 0.01, 40.22], [3.08, 1.92, 39.48], [3.08, 5.6, 39.48], [0.82, 1.7, 39.36], [0.83, 5.82, 39.36], [3.9, 2.07, 37.33], [3.9, 5.45, 37.33], [0.01, 1.85, 37.2], [0.0, 5.67, 37.2], [1.0, 3.76, 36.46], [3.12, 3.76, 36.28], [3.12, 0.01, 36.07], [0.59, 0.01, 35.98], [3.67, 3.76, 34.21], [0.04, 3.76, 34.12], [0.04, 0.01, 33.91], [4.07, 0.01, 33.73], [3.08, 1.92, 32.99], [3.08, 5.6, 32.99], [0.82, 1.7, 32.87], [0.83, 5.82, 32.87], [3.91, 2.08, 30.85], [3.91, 5.45, 30.85], [0.01, 1.84, 30.72], [0.01, 5.68, 30.72], [0.99, 3.76, 29.99], [3.11, 3.76, 29.81], [3.13, 0.01, 29.62], [0.6, 0.01, 29.51], [3.67, 3.76, 27.73], [0.04, 3.76, 27.66], [0.04, 0.0, 27.44], [4.07, 0.0, 27.28], [3.08, 1.91, 26.53], [3.08, 5.6, 26.53], [0.82, 1.7, 26.41], [0.82, 5.82, 26.41]], "relaxed_positions_A": [[0.74, 1.72, 7.22], [0.74, 5.78, 7.23], [2.82, 1.86, 7.94], [2.82, 5.64, 7.95], [4.04, 7.5, 8.13], [0.05, 7.51, 8.26], [0.13, 3.75, 8.46], [3.8, 3.75, 8.61], [0.68, 0.0, 10.34], [3.14, 0.0, 10.43], [3.12, 3.75, 10.65], [0.99, 3.75, 10.75], [0.01, 1.83, 11.51], [0.01, 5.68, 11.51], [3.89, 2.02, 11.64], [3.89, 5.49, 11.64], [0.8, 1.72, 13.68], [0.8, 5.79, 13.68], [3.07, 1.9, 13.79], [3.07, 5.61, 13.79], [4.06, 0.0, 14.6], [0.05, 0.0, 14.71], [0.06, 3.75, 14.85], [3.76, 3.75, 14.95], [0.69, 0.0, 16.75], [3.14, 0.0, 16.84], [3.12, 3.75, 16.99], [0.99, 3.75, 17.09], [6.15, 1.86, 17.91], [6.15, 5.65, 17.91], [3.88, 2.03, 18.01], [3.88, 5.47, 18.01], [0.81, 1.72, 20.06], [0.81, 5.79, 20.06], [3.08, 1.9, 20.17], [3.08, 5.61, 20.18], [4.07, 0.0, 20.98], [0.05, 0.0, 21.08], [0.07, 3.75, 21.22], [3.77, 3.75, 21.31], [0.7, 0.01, 23.12], [3.16, 0.0, 23.22], [3.13, 3.76, 23.35], [0.99, 3.76, 23.47], [0.01, 1.85, 24.26], [0.01, 5.67, 24.26], [3.89, 2.05, 24.38], [3.89, 5.47, 24.37], [3.88, 2.07, 50.38], [3.88, 5.46, 50.37], [5.93, 1.9, 49.58], [5.94, 5.61, 49.59], [1.01, 3.76, 49.59], [3.15, 3.76, 49.33], [3.24, 0.02, 49.06], [0.67, 0.01, 48.86], [3.67, 3.77, 47.22], [0.06, 3.76, 47.17], [0.05, 0.01, 46.82], [4.08, 0.01, 46.67], [3.1, 1.95, 45.98], [3.1, 5.58, 45.98], [0.84, 1.73, 45.83], [0.84, 5.8, 45.82], [3.9, 2.07, 43.82], [3.9, 5.45, 43.82], [0.01, 1.85, 43.7], [0.0, 5.67, 43.7], [1.0, 3.76, 42.95], [3.12, 3.76, 42.77], [3.12, 0.01, 42.56], [0.59, 0.01, 42.47], [3.67, 3.76, 40.7], [0.04, 3.76, 40.62], [0.04, 0.01, 40.4], [4.07, 0.01, 40.22], [3.08, 1.92, 39.48], [3.08, 5.6, 39.48], [0.82, 1.7, 39.36], [0.83, 5.82, 39.36], [3.9, 2.07, 37.33], [3.9, 5.45, 37.33], [0.01, 1.85, 37.2], [0.0, 5.67, 37.2], [1.0, 3.76, 36.46], [3.12, 3.76, 36.28], [3.12, 0.01, 36.07], [0.59, 0.01, 35.98], [3.67, 3.76, 34.21], [0.04, 3.76, 34.12], [0.04, 0.01, 33.91], [4.07, 0.01, 33.73], [3.08, 1.92, 32.99], [3.08, 5.6, 32.99], [0.82, 1.7, 32.87], [0.83, 5.82, 32.87], [3.91, 2.08, 30.85], [3.91, 5.45, 30.85], [0.01, 1.84, 30.72], [0.01, 5.68, 30.72], [0.99, 3.76, 29.99], [3.11, 3.76, 29.81], [3.13, 0.01, 29.62], [0.6, 0.01, 29.51], [3.67, 3.76, 27.73], [0.04, 3.76, 27.66], [0.04, 0.0, 27.44], [4.07, 0.0, 27.28], [3.08, 1.91, 26.53], [3.08, 5.6, 26.53], [0.82, 1.7, 26.41], [0.82, 5.82, 26.41]], "largest_force_eV_per_A": 0.061}, "run_times": ["structure search with the learned potential PET-MAD and D3 (112 atoms): 206 s on 16 vCPUs (AMD EPYC).", "r²SCAN+rVV10 potentials and edges of a bulk crystal in our DFT code, 2 runs (16 atoms): 8 to 19 s each on 16 vCPUs (AMD EPYC, Intel Xeon).", "HSE06 band edges of a bulk crystal in our DFT code, 2 runs (16 atoms): 22 s each on 16 vCPUs (AMD EPYC, Intel Xeon).", "r²SCAN+rVV10 relaxation of a slab in our DFT code, 3 runs (48 to 112 atoms): 58 to 91 s each on 16 vCPUs (AMD EPYC, Intel Xeon).", "r²SCAN+rVV10 single point of a slab in our DFT code, 3 runs (48 to 112 atoms): 40 to 126 s each on 16 vCPUs (AMD EPYC, Intel Xeon)."]}